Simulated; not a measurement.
{"film": "amorphous In–Zn oxide (In:Zn = 2:1)", "defect": "an oxygen vacancy", "series": "Oxygen vacancies in amorphous In–Zn oxide (In:Zn = 2:1), from site to site", "method": "Plane-wave PAW DFT in our DFT code, at the one k-point (¼, ¼, ¼) and at the film's own fixed lattice. r²SCAN found the structures, with the middle of a smooth cutoff at 330 eV in the searches and then at 540 eV. HSE06, DD-PBE0 and HISS are single points at those structures, at 510 eV. DD-PBE0 has 1/ε∞ = 0.246 of exact exchange, by the film's calculated ε∞, and HISS is a double range-separated hybrid. An even number of electrons was relaxed without spin, and then tested for a lower magnetic state in r²SCAN, but in the hybrids only at saddles with a narrow gap. \"HSE06, relaxed\" is no single point, but has each structure converged again in HSE06. At each charge DFT relaxed starting structures about the site, and for a full shell that stayed there a learned potential proposed more. The lowest form at the site was taken, which needn't be the lowest in the cell. Where hops were searched, it then settled, step by step, into any lower minimum that it reaches with its electrons kept, either over less than 0.2 eV or, if that minimum is no hop away, by a way no higher than its lowest hop. Values are for the settled form unless they say otherwise. A vacancy lies at that O site of the perfect film which is left over when all O are matched to those by the least movement, so it can move while trapped electrons stay on some of the same metals. An ionised one often settles at another site, and its main level then includes that move. Annealing, which wasn't done, would let an ionised one find lower sites and the glass close up further about it, and so raise its levels. A hop moves an O or H by over 1.5 Å to another site, or changes what an H is bonded to. It keeps any trapped electrons at every minimum and saddle on its way, and in r²SCAN has a barrier back of at least 0.15 eV. Its barrier is r²SCAN's highest saddle over the start, with no zero-point energy or correction for images. Where it has several, those within 0.1 eV of that one were tested too, and some lower ones, as where its prefactor is large. Its rate adds the waiting time over any of them that lengthens the wait by a quarter or more in some method. An untested one may still be the slowest. A rate is along that one way, and counts no time in any minimum but the start. A hop's end may fall further. A single hop may be undone, so these aren't the activation energies of diffusion. Climbing-image nudged elastic bands (NEBs) ran towards the likeliest neighbouring minima. A saddle was sought at each hump, and any that converged was relaxed down both sides, until saddles, or NEBs with no hump, joined the two ends, or a few rounds had run. The lowest hops found are given, with each sort of end in turn. Rates are from harmonic transition-state theory with quantum modes and no thermal expansion, times Skodje and Truhlar's tunnelling factor for a parabolic barrier. A prefactor is one saddle's rate divided by exp(−barrier/kT), so it includes the zero-point energy, which the barrier leaves out. Every method's rate has r²SCAN's prefactor, in which any other mode within 15 cm⁻¹ of zero counts as 15. The modes are the whole cell's, at the lower cutoff. Structures and charges are r²SCAN's. In, Ga and Zn count as bonded to O within 2.65, 2.35 and 2.5 Å, and to H within 2.45, 2.2 and 2.25. A bond to O is broken or made if it passes that by 0.15 Å on both sides. Coordinates are in Å from the O, the vacant site, the H or the middle of two H.", "film's_making": "The film is modelled by 8 cubic, periodic and stoichiometric cells of 168 atoms, with no surface and no hydrogen of their own. A learned potential cooled each from a melt, at 30 K/ps from 1,900 to 700 K, at no pressure. Most compositions were cooled more slowly, but those like this one then tend to crystallise. r²SCAN relaxed the cells to zero pressure, though a cube keeps a shear stress of about 1 GPa, and aged them: it put a vacancy (neutral, and +2) or a proton at each O, or a hydride beside each metal atom, relaxed, undid that and relaxed again, and kept any form that was over 0.04 eV lower with no O–O or metal–metal bond. A wider search can still find lower ones. A sputtered or ALD film isn't made so, and its structure may differ.", "known_errors": "At 34 sites r²SCAN's search was repeated with twice the effort and another seed. Of their 50 lowest barriers, 37 stayed within 0.05 eV. The rest moved by a median of 24%, and three several-fold, mostly as the defect began in another form. At the full cutoff and with opposite finite differences, 12 hops' r²SCAN prefactors moved by 0.08 of a decade (root mean square; 20%), but the harmonic approximation itself wasn't tested. Converged again in cells eight times as large, in r²SCAN at the lower cutoff, 61 barriers moved by 0.10 eV (root mean square; 12% of their mean), and most where the defect rearranges the film widely. Nine more had saddles whose filled level lay over r²SCAN's conduction edge or within 0.3 eV of it, and at least four of those ionised. Even with their electrons kept at the defect, the nine fell by 25% on average (17% in HSE06 at those structures), and two by over 75%. At the same structures, 31 r²SCAN barriers differed in VASP by 0.05 eV (root mean square; 6%). Against the RPA at the same structures, 36 barriers of defects with H were on average 12% lower in r²SCAN, and 7 to 8% in HSE06 and DD-PBE0, while HISS's scattered by 12%. For 24 of bare vacancies, the root mean square difference was 5% in HSE06 and DD-PBE0, 10% in r²SCAN and 14% in HISS. ", "lab_check": "We found no measured barrier or rate that is known to be this defect's, so these values are unchecked. Models of films' anneals and transistors' drift that were built on like calculations have missed their tests against measurements.", "cell": {"atoms": "In48 Zn24 O96", "side_Å": 12.98, "film's_density_g/cm³": 6.48}, "site": "cell 5, site 141 (In2Zn2), an O that was chosen at random, apart from its cell's others", "charges": [{"charge": "+2", "start": {"vacant_O_site_in_the_perfect_film": {"its_metals_(and_how_many_O_each_has)": "Zn at 1.89 Å (4 O), Zn at 1.98 Å (4 O), In at 2.15 Å (5 O), In at 2.18 Å (5 O)", "Bader_charge_e": -1.27, "electron's_potential_energy_over_the_mean_at_O_eV": -0.26}}, "search": "12 relaxations at neighbouring places, 31 NEBs and 34 saddles", "hops": [{"hop": "the vacancy moves", "saddles_on_the_way": 6, "at_the_highest": "a rearrangement on the way", "film's_change": {"furthest_move": "O by 2.33 Å", "move_over_0.5_Å": "7 O, 2 In and 2 Zn", "bonds_broken": "7 In–O and 4 Zn–O", "bonds_made": "4 In–O and 2 Zn–O"}, "saddle": {"its_unstable_mode_moves_most": "O", "moving_O's_metals": "In at 2.12 Å (5 O), In at 2.21 Å (6 O), In at 2.28 Å (6 O)", "atoms_within_3.5_Å_of_the_moving_O_xyz": "O 0.00 0.00 0.00; In -1.55 -0.43 -1.38; In 0.67 -0.90 1.90; In 0.47 1.83 -1.28; O 0.05 0.26 -2.71; In 2.75 -0.46 -0.36; O -0.30 0.91 2.64; In -2.13 0.17 1.83; O 1.81 -2.20 0.44; O 2.54 0.21 1.64; O -3.14 -0.16 0.01; O -1.12 -1.90 2.24; O -1.78 2.23 -1.35; O 2.58 1.20 -1.49; O 0.96 3.06 0.33; O -0.92 -2.44 -1.94; In 1.81 2.16 1.99", "imaginary_wavenumber_cm⁻¹": 66}, "end": {"metals_about_the_emptied_site": "In2Zn2"}, "end_over_the_start_eV": {"r²SCAN": 0.29, "HSE06": 0.17, "DD-PBE0": 0.18, "HISS": 0.06, "HSE06, relaxed": 0.13}, "barrier_eV": {"r²SCAN": 0.79, "HSE06": 0.7, "DD-PBE0": 0.7, "HISS": 0.63, "HSE06, relaxed": 0.66}, "barrier's_range_across_methods": {"eV": 0.17, "percent_of_their_mean": 24}, "zero-point_change_eV": 0.03, "other_saddles_that_slow_it": [{"over_r²SCAN's_highest_eV": {"r²SCAN": -0.02, "HSE06": -0.02, "DD-PBE0": -0.02, "HISS": 0.0}, "imaginary_wavenumber_cm⁻¹": 70, "zero-point_change_eV": 0.03, "prefactor_THz": {"100 °C": 43.0, "250 °C": 56.0, "400 °C": 62.0}}, {"over_r²SCAN's_highest_eV": {"r²SCAN": -0.03, "HSE06": 0.02, "DD-PBE0": 0.02, "HISS": 0.08}, "imaginary_wavenumber_cm⁻¹": 68, "zero-point_change_eV": 0.02, "prefactor_THz": {"100 °C": 2.6, "250 °C": 3.1, "400 °C": 3.3}}, {"over_r²SCAN's_highest_eV": {"r²SCAN": -0.09, "HSE06": -0.07, "DD-PBE0": -0.07, "HISS": -0.05}, "imaginary_wavenumber_cm⁻¹": 84, "zero-point_change_eV": 0.03, "prefactor_THz": {"100 °C": 9.3, "250 °C": 12.0, "400 °C": 13.0}}], "rates": {"100 °C": {"prefactor_THz": 10.0, "log10_of_the_rate_per_second": {"r²SCAN": 1.8, "HSE06": 2.7, "DD-PBE0": 2.7, "HISS": 2.9, "HSE06, relaxed": 3.1}, "range_in_decades": 1.3}, "250 °C": {"prefactor_THz": 13.0, "log10_of_the_rate_per_second": {"r²SCAN": 4.9, "HSE06": 5.5, "DD-PBE0": 5.5, "HISS": 5.7, "HSE06, relaxed": 5.8}, "range_in_decades": 0.9}, "400 °C": {"prefactor_THz": 14.0, "log10_of_the_rate_per_second": {"r²SCAN": 6.6, "HSE06": 7.1, "DD-PBE0": 7.1, "HISS": 7.2, "HSE06, relaxed": 7.3}, "range_in_decades": 0.7}}, "notes": ["Its rates count the other saddles given too, while the barrier and the prefactor beside them are those of r²SCAN's highest alone. A height over it is from single points at both saddles, as the search left them, with spin tested only at a narrow gap. Relaxed HSE06 takes HSE06's."]}, {"hop": "the vacancy moves", "saddles_on_the_way": 1, "film's_change": {"furthest_move": "O by 3.00 Å", "move_over_0.5_Å": "4 O and 1 Zn", "bonds_broken": "6 In–O and 2 Zn–O", "bonds_made": "2 In–O and 3 Zn–O"}, "saddle": {"its_unstable_mode_moves_most": "O", "moving_O's_metals": "In at 2.13 Å (5 O), In at 2.13 Å (5 O), In at 2.19 Å (5 O)", "atoms_within_3.5_Å_of_the_moving_O_xyz": "O 0.00 0.00 0.00; In -2.04 0.40 -0.45; In -0.03 -2.12 0.14; In 2.14 0.34 0.31; O 1.48 -1.42 1.48; O -0.53 1.48 -2.10; In 0.35 -0.04 2.72; O -2.22 -1.68 -0.15; Zn 0.01 -0.12 -2.83; In 0.10 3.01 -0.71; O 2.11 2.17 -0.69; O -0.53 1.85 2.49; O 2.21 1.16 2.30; O -1.53 -0.87 3.01", "imaginary_wavenumber_cm⁻¹": 73}, "end": {"metals_about_the_emptied_site": "In4"}, "end_over_the_start_eV": {"r²SCAN": -0.18, "HSE06": -0.32, "DD-PBE0": -0.32, "HISS": -0.44, "HSE06, relaxed": -0.33}, "barrier_eV": {"r²SCAN": 0.89, "HSE06": 0.95, "DD-PBE0": 0.94, "HISS": 1.03, "HSE06, relaxed": 0.95}, "barrier's_range_across_methods": {"eV": 0.15, "percent_of_their_mean": 15}, "zero-point_change_eV": -0.03, "rates": {"100 °C": {"prefactor_THz": 380.0, "log10_of_the_rate_per_second": {"r²SCAN": 2.6, "HSE06": 1.8, "DD-PBE0": 1.8, "HISS": 0.6, "HSE06, relaxed": 1.8}, "range_in_decades": 2.0}, "250 °C": {"prefactor_THz": 370.0, "log10_of_the_rate_per_second": {"r²SCAN": 6.0, "HSE06": 5.4, "DD-PBE0": 5.5, "HISS": 4.6, "HSE06, relaxed": 5.4}, "range_in_decades": 1.4}, "400 °C": {"prefactor_THz": 370.0, "log10_of_the_rate_per_second": {"r²SCAN": 7.9, "HSE06": 7.5, "DD-PBE0": 7.5, "HISS": 6.8, "HSE06, relaxed": 7.5}, "range_in_decades": 1.1}}}, {"hop": "the vacancy moves", "saddles_on_the_way": 4, "at_the_highest": "a rearrangement on the way", "film's_change": {"furthest_move": "O by 2.64 Å", "move_over_0.5_Å": "6 O and 3 Zn", "bonds_broken": "4 In–O and 4 Zn–O", "bonds_made": "2 In–O and 3 Zn–O"}, "saddle": {"its_unstable_mode_moves_most": "O", "moving_O's_metals": "Zn at 1.85 Å (3 O), In at 2.12 Å (5 O), In at 2.13 Å (6 O)", "atoms_within_3.5_Å_of_the_moving_O_xyz": "O 0.00 0.00 0.00; Zn 0.25 -1.21 -1.37; In -1.83 -0.52 0.95; In 0.16 1.93 0.88; O -0.70 0.25 2.61; O 2.31 1.38 0.80; O -0.28 -0.22 -2.92; O -1.38 -2.56 0.51; In 2.50 -0.34 1.83; O -3.08 -0.21 -0.81; O 0.16 3.05 -0.97; In -0.17 1.83 -2.67; O -2.01 2.40 0.84", "imaginary_wavenumber_cm⁻¹": 64}, "end": {"metals_about_the_emptied_site": "In3Zn"}, "end_over_the_start_eV": {"r²SCAN": -0.25, "HSE06": -0.37, "DD-PBE0": -0.37, "HISS": -0.46}, "barrier_eV": {"r²SCAN": 0.97, "HSE06": 0.87, "DD-PBE0": 0.87, "HISS": 0.83, "HSE06, relaxed": 0.83}, "barrier's_range_across_methods": {"eV": 0.15, "percent_of_their_mean": 17}, "zero-point_change_eV": 0.02, "other_saddles_that_slow_it": [{"over_r²SCAN's_highest_eV": {"r²SCAN": -0.12, "HSE06": -0.06, "DD-PBE0": -0.06, "HISS": 0.04}, "imaginary_wavenumber_cm⁻¹": 107, "zero-point_change_eV": -0.02, "prefactor_THz": {"100 °C": 710.0, "250 °C": 750.0, "400 °C": 770.0}}, {"over_r²SCAN's_highest_eV": {"r²SCAN": -0.18, "HSE06": -0.18, "DD-PBE0": -0.17, "HISS": -0.2}, "imaginary_wavenumber_cm⁻¹": 66, "zero-point_change_eV": 0.03, "prefactor_THz": {"100 °C": 10.0, "250 °C": 13.0, "400 °C": 14.0}}, {"over_r²SCAN's_highest_eV": {"r²SCAN": -0.21, "HSE06": -0.16, "DD-PBE0": -0.16, "HISS": -0.12}, "imaginary_wavenumber_cm⁻¹": 68, "zero-point_change_eV": 0.02, "prefactor_THz": {"100 °C": 2.6, "250 °C": 3.1, "400 °C": 3.3}}], "rates": {"100 °C": {"prefactor_THz": 150.0, "log10_of_the_rate_per_second": {"r²SCAN": 1.0, "HSE06": 2.2, "DD-PBE0": 2.2, "HISS": 2.5, "HSE06, relaxed": 2.8}, "range_in_decades": 1.8}, "250 °C": {"prefactor_THz": 190.0, "log10_of_the_rate_per_second": {"r²SCAN": 4.6, "HSE06": 5.4, "DD-PBE0": 5.4, "HISS": 5.5, "HSE06, relaxed": 5.8}, "range_in_decades": 1.2}, "400 °C": {"prefactor_THz": 210.0, "log10_of_the_rate_per_second": {"r²SCAN": 6.5, "HSE06": 7.0, "DD-PBE0": 7.0, "HISS": 7.1, "HSE06, relaxed": 7.3}, "range_in_decades": 0.8}}, "notes": ["At the end, relaxing in HSE06 led to another structure, with a move of 0.6 Å, so that has no value.", "Its rates count the other saddles given too, while the barrier and the prefactor beside them are those of r²SCAN's highest alone. A height over it is from single points at both saddles, as the search left them, with spin tested only at a narrow gap. Relaxed HSE06 takes HSE06's."]}]}], "note_on_the_runs": "A run of rough relaxations has up to four, with the time of all and the steps of the longest.", "run_times": ["rough r²SCAN relaxations of a search, in our DFT code, 7 runs (167 atoms): 54 to 482 s each on 4 vCPUs (AMD EPYC).", "rough r²SCAN bands, with their saddles and descents, in our DFT code, 45 runs (167 atoms): 85 to 2,450 s each on 8 vCPUs (AMD EPYC, Intel Xeon).", "r²SCAN saddle search and single point, in our DFT code, 3 runs (167 atoms): 300 to 309 s each on 8 vCPUs (AMD EPYC, Intel Xeon).", "single points in HSE06, DD-PBE0, HISS, with the search for lower states, in our DFT code (167 atoms): 52 s on one H100.", "HSE06 saddle search and single point, in our DFT code, 2 runs (167 atoms): 26 to 29 s each on one H200.", "r²SCAN relaxation and single point, in our DFT code, 4 runs (167 atoms): 216 to 409 s each on 8 vCPUs (AMD EPYC).", "single points in HSE06, DD-PBE0, HISS, with the search for lower states, in our DFT code, 5 runs (167 atoms): 41 to 45 s each on one H200.", "HSE06 relaxation and single point, in our DFT code, 2 runs (167 atoms): 19 to 23 s each on one H200.", "the whole cell's rough r²SCAN force constants, by finite differences, in our DFT code, 2 runs (167 atoms): 190 to 193 s each on one H200.", "the whole cell's rough r²SCAN force constants, by finite differences, in our DFT code, 8 runs (167 atoms): 179 to 220 s each on one H100.", "HSE06 saddle search and single point, in our DFT code (167 atoms): 29 s on one H100.", "HSE06 relaxation and single point, in our DFT code (167 atoms): 21 s on one H100.", "single points in r²SCAN, HSE06, DD-PBE0, HISS, with the search for lower states, in our DFT code, 8 runs (167 atoms): 39 to 45 s each on one H100."]}